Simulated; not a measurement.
{"property": "binding of a point defect to a dislocation", "host": "Ta", "host_structure": "bcc", "dislocation": "1/2⟨111⟩ edge dislocation", "burgers_vector": "1/2⟨111⟩, 2.84 Å long", "line": "⟨112⟩", "glide_plane": "{110}", "defect": "S in place of Ta", "series": ["Substitutes for Ta, and its vacancy, at the 1/2⟨111⟩ edge dislocation in Ta, by defect", "S in place of Ta at the dislocations of Ta, by dislocation", "Substitutional S at the 1/2⟨111⟩ edge dislocation in bcc elements, by host"], "definition": "The defect's energy in the perfect crystal less that at its best place found at the core, each over the same cell without it, so that a positive value means attraction. The defect is defined by the atoms added and removed, and may take any shape.", "cell": "A periodic cell of 414 atoms, 8.0 Å long along the line, has two straight dislocations of opposite sign. Each lies 20 Å from the nearest other, and the cell was strained to cancel its mean normal stresses across the line, which leaves shear stresses of up to 0.3 GPa. One dislocation takes the defect.", "method": "Plane-wave PAW DFT in our DFT code, at 0 K, with no vibrations or spin–orbit coupling. Every run has a cutoff of 330 eV (the middle of its fade, and below the program's default for many elements), with our DFT code's larger frozen core for Ta, and Gaussian smearing of 0.25 eV. PBEsol relaxed the structures, at its own lattice. The values in r²SCAN and RPBE are single points on those, scaled to each one's own volume. Each supercell's energy follows our DFT code's search for lower electronic states, magnetic ones included. The reference is a perfect supercell of 216 atoms with the same length along the line. Forces are under 0.02 eV/Å, with the atoms over 11 Å across the line from the defect held, on a 1×1×2 k-mesh that is shifted by a quarter step. Half-shifted meshes of 2×2×8 and 3×3×8 in the two cells, run from the same moments with no new search, change PBEsol's binding by -0.10 eV, which is added to each method's value. They also decide between places within 0.08 eV.", "search": "At the core the learned potential PET-MAD made 47 relaxations, from unlike sites and from random leaps. DFT relaxed 6 structures: the lowest of those and some sites picked for their strain or bonding. The perfect crystal was searched likewise, with 2 in DFT.", "known_errors": "This kind of calculation narrowly missed its check against measurements. r²SCAN gave 9 of 13 bindings within a factor of 1.5 (median error 18%), while H in Al, N in Fe, O in Ta and Ag in Al were 36 to 70% too weak. Differences between like cases had 13 of 16 signs right, but a median error of 53%, where 50% was allowed. That covers only the hosts Al, Fe, Ni, Cu, Ag, Ta and W. In a test with embedded-atom potentials, this cell bound a vacancy 8% more strongly in W and 2% more strongly in Fe than a cell over twice as wide. In 5 DFT repeats, a line at least half as long again changed the binding by 0.015 eV (3%) on average. In 11 random cases, a search twice as wide and from another seed changed none by over 0.03 eV (3%). On nine bindings in Al, Cu, Mo and W, eight of them in smaller cells, r²SCAN in VASP differed by 0.012 eV (2%) on average, and by at most 0.035 eV (9%). On 27 in Al, Nb and Ta it differed by 0.029 eV (4%) on average, and most for Fe, whose moments differed too: by 0.12 eV (14%) in Ta, and by 0.23 eV in Nb, where our DFT code found no binding. In 58 tests of r²SCAN, PBEsol and RPBE on small cells, these settings gave forces within 0.5% of those at 600 eV with the default cores.", "binding_energy_eV": {"PBEsol": 1.62, "r²SCAN": 1.62, "RPBE": 1.49}, "agreement": "All find attraction. They span 0.13 eV, or 8% of their mean size.", "by_place": {"about": "PBEsol's binding at each unlike place that it relaxed, on the relaxations' mesh, plus the finer meshes' change of the best place's binding. So the other rows can be 0.1 eV off.", "columns": ["x from the core's middle (Å)", "y", "the clean site's volume (% over the crystal's)", "nearest atoms", "binding (eV)"], "rows": [[-1.6, -0.1, -3.3, "7 Ta at 2.42–3.02 Å", 1.62], [-0.1, -0.9, -2.7, "8 Ta at 2.42–2.88 Å", 1.59], [0.9, -0.9, -3.2, "8 Ta at 2.42–2.85 Å", 1.57], [1.1, 2.2, 11.5, "6 Ta at 2.51–2.71 Å", 0.61], [0.0, -3.5, -3.8, "8 Ta at 2.43–2.92 Å", 0.61], [-14.8, 0.5, -0.3, "6 Ta at 2.52–3.14 Å", 0.04, "between the dislocations"]]}, "structures_in_PBEsol": {"about": "Of the main states. Atoms are given in Å from the guest, with z along the line, and at the core y normal to {110}. The crystal's nearest neighbours are 2.84 Å apart. A Löwdin charge depends on its basis, and suits only a comparison of the two places.", "clean_core": {"atoms_unlike_the_crystal's_by_common_neighbour_analysis_in_8.04_ang_of_line": {"other": 13}}, "at_the_core": {"ang_from_the_core's_middle": 1.6, "side": "the extra half-plane's (compressed)", "clean_site's_Voronoi_volume_percent_over_the_crystal's": -3.3, "nearest_atoms": "7 Ta at 2.42–3.02 Å", "ang_off_its_site": 0.7, "host_atoms_that_moved_over_0.3_bonds": 0, "Lowdin_charge_e": 0.08, "moment_added_to_the_cell_muB": 0.0, "atoms": ["S 0.00 0.00 0.00", "Ta 2.23 -0.57 0.77", "Ta -1.14 2.01 -0.88", "Ta -1.02 -0.51 -2.25", "Ta -2.47 -0.37 0.49", "Ta 0.00 1.82 1.80", "Ta 1.57 -0.52 -2.07", "Ta 0.61 -2.89 -0.66", "Ta 2.29 1.90 -0.73", "Ta 0.67 -0.60 3.22", "Ta -1.07 -2.85 1.92", "Ta -2.06 -2.87 -0.80", "Ta -1.90 -0.42 3.16", "Ta 1.61 -3.01 2.03", "Ta 1.02 1.89 -3.48", "Ta -3.11 2.03 1.86", "Ta 3.21 1.86 1.99", "Ta -3.62 -0.28 -2.14"]}, "in_the_perfect_crystal": {"nearest_atoms": "5 Ta at 2.52–2.65 Å", "ang_off_its_site": 0.67, "host_atoms_that_moved_over_0.3_bonds": 0, "Lowdin_charge_e": -0.01, "moment_added_to_the_cell_muB": 0.0, "atoms": ["S 0.00 0.00 0.00", "Ta -2.46 -0.46 0.29", "Ta -0.54 -0.46 -2.42", "Ta 1.35 1.87 -1.06", "Ta -0.54 1.87 1.64", "Ta -1.52 1.89 -1.07", "Ta 1.34 -2.72 -1.00", "Ta -0.50 -2.73 1.61", "Ta 3.18 -0.48 0.30", "Ta 1.34 -0.48 2.91", "Ta -1.52 -2.79 -1.07", "Ta -1.52 -0.45 2.99", "Ta 2.32 -0.45 -2.45", "Ta 2.33 1.90 1.65", "Ta 2.35 -2.84 1.67", "Ta -3.39 -0.46 -2.39", "Ta -3.38 1.87 1.63", "Ta 0.41 1.85 -3.75", "Ta 0.41 4.18 0.29"]}}, "run_times": ["PBEsol relaxation of the host alone in the dipole's cell, with a search for lower electronic states, in our DFT code (414 atoms): 88 s on one H200.", "a search of a defect's sites and shapes, with the learned potential PET-MAD, 2 runs (216 to 414 atoms): 98 to 207 s each on 16 vCPUs (AMD EPYC).", "PBEsol relaxation of the defect in the dipole's cell, with a search for lower electronic states, in our DFT code, 6 runs (414 atoms): 85 to 95 s each on one H100.", "PBEsol single point of the host alone in the dipole's cell, on a finer mesh, in our DFT code (414 atoms): 34 s on one H100.", "PBEsol single point of the defect in the dipole's cell, on a finer mesh, in our DFT code, 3 runs (414 atoms): 33 s each on one H100.", "r²SCAN single point of the defect in the dipole's cell, with a search for lower electronic states, in our DFT code (414 atoms): 122 s on one H100.", "r²SCAN single point of the host alone in the dipole's cell, with a search for lower electronic states, in our DFT code (414 atoms): 118 s on one H100.", "RPBE single point of the defect in the dipole's cell, with a search for lower electronic states, in our DFT code (414 atoms): 66 s on one H100.", "RPBE single point of the host alone in the dipole's cell, with a search for lower electronic states, in our DFT code (414 atoms): 64 s on one H200.", "PBEsol relaxation of the host alone in the perfect supercell, with a search for lower electronic states, in our DFT code (216 atoms): 687 s on 16 vCPUs (AMD EPYC).", "PBEsol relaxation of the defect in the perfect supercell, with a search for lower electronic states, in our DFT code, 2 runs (216 atoms): 28 to 30 s each on one H100.", "PBEsol single point of the host alone in the perfect supercell, on a finer mesh, in our DFT code (216 atoms): 20 s on one H200.", "PBEsol single point of the defect in the perfect supercell, on a finer mesh, in our DFT code (216 atoms): 21 s on one H100.", "r²SCAN single point of the defect in the perfect supercell, with a search for lower electronic states, in our DFT code (216 atoms): 41 s on one H100.", "r²SCAN single point of the host alone in the perfect supercell, with a search for lower electronic states, in our DFT code (216 atoms): 1,145 s on 16 vCPUs (AMD EPYC).", "RPBE single point of the defect in the perfect supercell, with a search for lower electronic states, in our DFT code (216 atoms): 26 s on one H100.", "RPBE single point of the host alone in the perfect supercell, with a search for lower electronic states, in our DFT code (216 atoms): 814 s on 16 vCPUs (AMD EPYC)."]}